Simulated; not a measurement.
{"material": "P3₁21 BaZnO₂(01-12) on I-42d ZnGeAs₂(101)", "family": "junctions of semiconductors and insulators", "design": {"substrate": "ZnGeAs2", "film": "BaZnO2", "fit": 1}, "method": "One abrupt interface between two stoichiometric slabs in vacuum, at 0 K, with the film strained to the substrate. Indices are on the axes of each space group's standard setting. Each crystal was relaxed beforehand in r²SCAN+rVV10 in VASP. The learned potential PET-MAD ranked its faces and endings, and with D3 chose the arrangement, and but for magnetic metals and some other magnets set the film's thinning and inner displacements and each slab's far face, which DFT holds as they are. r²SCAN+rVV10 in our DFT code (PAW, 480 eV, dipole correction) relaxed up to 6 Å on each side of the interface, and the same atoms of each slab alone, for up to three pairs of endings. The values are those of the pair with the highest work of separation less the cost of its two cuts, which is the potential's less what the bare slabs gain in DFT. Band edges are those of the unstrained bulk crystals in HSE06, plus any spin–orbit shift from r²SCAN in VASP, lined up by the atoms' potentials in each slab's middle, and followed to the interface along any field there.", "check_against_measurements": {"summary": "The valence offsets were compared with published measurements on 103 pairs, whatever face was measured, and the conduction offsets on 40, many of them derived from measured gaps. They were 0.91 and 0.93 eV off (root mean square). Half of the valence offsets were within 0.38 eV, but 19 missed by over 1 eV, and the worst by 3.9 eV. Sorted afterwards, those with a face that is said to be made neutral by a partly filled plane, or with a warning of a field, did no better than predicting no change, and those with a gap of over 6 eV were about 1.2 eV off. The work and the dipole are unchecked. About a fifth of the library was added after this comparison: most of its magnets, ordered alloys and semimetals, every crystal of over 24 atoms, and those with Pr, Nd or a noble gas.", "properties": {"valence offset": {"bar": "missed, with a mean error in a change of 0.92 eV, against a bar of 0.35 and 1.76 for predicting no change", "least_change_taken_as_resolved": "0.95 eV"}, "conduction offset": {"bar": "missed, with a mean error in a change of 0.70 eV, against a bar of 0.35 and 1.42 for predicting no change", "least_change_taken_as_resolved": "0.95 eV"}}}, "known_limit": "Our DFT code often warns that a k-mesh, which is shifted off Γ, lacks the crystal's symmetry. For 107 bulk crystals with that warning, the HSE06 gaps were within 0.1 eV of VASP's. Its effect on the slabs is untested.", "warnings": ["Nothing tests how far the two crystals would react in time, or whether this interface could be grown. Other faces, endings or oxygen contents can give very different values."], "caution": "Some of these results are doubtful; see the notes after them.", "substrate": {"formula": "ZnGeAs2", "space_group": "I-42d", "lattice_lengths_A": [5.655, 5.655, 11.166], "face": "(101)", "cells_in_the_ending": 2, "outer_planes_before_relaxing": "Zn, As at 0.6 Å, Zn at 1.3 Å, As₂ at 1.9 Å", "on_the_relaxed_bare_face": "each element's outermost atom lies at a depth of 0.0 Å for As, 0.5 Å for Zn and 2.1 Å for Ge", "hse06_gap_eV": 1.02, "r2scan_rvv10_gap_without_spin_orbit_coupling_eV": 0.65, "spin_orbit_coupling_included": true, "bare_ionisation_energy_eV": 4.98, "bare_electron_affinity_eV": 3.95}, "film": {"formula": "BaZnO2", "space_group": "P3_121", "lattice_lengths_A": [5.863, 5.863, 6.701], "face": "(01-12)", "cells_in_the_ending": 1, "outer_planes_before_relaxing": "O, O at 0.3 Å, Ba₃Zn₂O at 1.2 Å, ZnO at 1.5 Å (the cut goes through a plane of O₂, and leaves it partly filled, with O)", "on_the_relaxed_bare_face": "each element's outermost atom lies at a depth of 0.0 Å for O, 0.7 Å for Ba and 1.1 Å for Zn", "note": "The lattice lengths are the unstrained crystal's, and the bare levels the strained film's.", "hse06_gap_eV": 3.98, "r2scan_rvv10_gap_without_spin_orbit_coupling_eV": 2.82, "spin_orbit_coupling_included": true, "bare_ionisation_energy_eV": 5.95, "bare_electron_affinity_eV": 1.97}, "fit": "1 cell of BaZnO₂(01-12) on 2 of ZnGeAs₂(101), with [2-1-10] along [010], in 70.8 Å² and 164 atoms; the film is strained by +2.9% and −3.5% in the plane and +0.6% along its normal", "values": {"valence_offset_eV": -3.11, "conduction_offset_eV": -0.15, "work_of_separation_J_per_m2": 1.09, "shortest_distance_across_A": 1.84, "interface_dipole_eV": -2.14, "alignment": "staggered (type II), with the lower conduction edge in BaZnO₂ and the higher valence edge in ZnGeAs₂"}, "standard_errors": {}, "definitions": {"valence_offset_eV": "The film's valence edge less the substrate's.", "conduction_offset_eV": "The film's conduction edge less the substrate's.", "work_of_separation_J_per_m2": "The energy to part the interface into two relaxed slabs, with the film still strained.", "shortest_distance_across_A": "The shortest distance between an atom of the substrate and one of the film.", "interface_dipole_eV": "How far joining raises the film's levels against the substrate's, from where a common vacuum level puts them."}, "search": ["the learned potential PET-MAD, with D3's dispersion, relaxed 32 placings, and has a work of separation of 1.14 J/m² for this one", "ZnGeAs₂(101) is made neutral by a partly filled outer plane, and ends, before relaxing and in 2 cells of its face, in Zn, As at 0.6 Å, Zn at 1.3 Å, As₂ at 1.9 Å", "BaZnO₂ ends, before relaxing and in one cell of its face, in O, O at 0.3 Å, Ba₃Zn₂O at 1.2 Å, ZnO at 1.5 Å (the cut goes through a plane of O₂, and leaves it partly filled, with O)", "BaZnO₂ is chiral, and the search may have laid it in either hand"], "other_endings": [], "bonding": "shortest distance across 1.84 Å (O–Ge, the film's atom first); contacts within 1.17 times their covalent radii and 0.7 Å of both atoms' shortest: O–Ge 1.4 per nm² at 1.84 Å, O–Zn 2.8 per nm² at 2.10–2.11 Å, Zn–As 1.4 per nm² at 2.51 Å, Zn–Zn 1.4 per nm² at 2.60 Å, Ba–As 7.1 per nm² at 3.14–3.73 Å", "structure": {"cell_A": [[5.655, 0.0, 0.0], [0.0, 12.516, 0.0], [0.0, 0.0, 60.48]], "symbols": "Zn As Zn As As Ge Ge As As Ge Ge As As Zn Zn As As Zn Zn As As Ge Ge As As Ge Ge As As Zn Zn As As Zn Zn As As Ge Ge As As Ge Ge As As Zn Zn As As Zn Zn As As Ge Ge As As Ge Ge As As Zn Zn As As Zn Zn As As Ge Ge As As Ge Ge As As Zn As Zn O O Zn O Ba Ba Zn Ba O Zn O O O O Zn O Ba Ba Zn Ba O Zn O O O O Zn O Ba Ba Zn Ba O Zn O O O O Zn O Ba Ba Zn Ba O Zn O O O O Zn O Ba Ba Zn Ba O Zn O O O O Zn O Ba Ba Zn Ba O Zn O O O O Zn O Ba Ba Zn Ba O Zn O O", "substrate_atoms": 80, "positions_from_the_learned_potential_A": [[0.07, 0.34, 8.37], [1.78, 1.79, 7.85], [0.45, 3.41, 9.08], [4.09, 11.48, 9.3], [1.59, 5.56, 9.22], [2.81, 0.98, 9.91], [0.32, 7.19, 10.42], [1.47, 9.25, 10.32], [4.26, 2.87, 10.58], [5.63, 11.01, 11.17], [2.86, 4.76, 11.16], [1.41, 0.38, 11.84], [4.17, 6.7, 11.89], [0.02, 2.28, 12.47], [2.75, 8.64, 12.39], [4.24, 10.44, 13.09], [1.43, 4.18, 13.08], [2.83, 12.32, 13.72], [0.0, 6.06, 13.72], [4.24, 1.69, 14.35], [1.41, 7.95, 14.35], [2.83, 3.57, 14.98], [0.0, 9.83, 14.98], [1.41, 11.72, 15.61], [4.24, 5.46, 15.61], [0.0, 1.08, 16.24], [2.83, 7.34, 16.24], [1.41, 2.97, 16.87], [4.24, 9.22, 16.87], [0.0, 4.85, 17.5], [2.83, 11.11, 17.5], [4.24, 0.48, 18.13], [1.42, 6.74, 18.13], [2.83, 2.36, 18.76], [0.0, 8.62, 18.76], [4.24, 4.25, 19.4], [1.41, 10.5, 19.4], [2.83, 6.13, 20.02], [0.0, 12.39, 20.02], [1.41, 1.75, 20.65], [4.24, 8.01, 20.65], [0.0, 3.64, 21.28], [2.83, 9.9, 21.28], [1.41, 5.52, 21.91], [4.24, 11.78, 21.91], [0.0, 7.41, 22.55], [2.83, 1.15, 22.55], [4.24, 3.03, 23.18], [1.42, 9.29, 23.18], [2.83, 4.92, 23.81], [0.0, 11.17, 23.81], [4.24, 6.8, 24.44], [1.41, 0.54, 24.44], [2.83, 8.68, 25.07], [0.0, 2.43, 25.07], [1.41, 4.31, 25.7], [4.24, 10.57, 25.7], [0.0, 6.19, 26.33], [2.83, 12.45, 26.33], [1.41, 8.08, 26.96], [4.24, 1.82, 26.96], [0.04, 10.0, 27.55], [2.8, 3.67, 27.61], [4.23, 5.56, 28.18], [1.4, 11.89, 28.23], [2.88, 7.46, 28.82], [5.56, 1.22, 28.95], [4.25, 9.39, 29.37], [1.39, 3.07, 29.52], [2.86, 11.31, 30.1], [5.64, 4.96, 30.05], [1.48, 6.79, 30.67], [4.22, 0.61, 30.92], [0.12, 8.77, 31.14], [2.77, 2.52, 31.49], [1.31, 10.79, 31.91], [4.41, 4.2, 31.98], [2.9, 6.04, 32.49], [4.46, 7.88, 32.88], [3.19, 9.88, 33.1], [1.2, 0.37, 52.63], [4.47, 4.47, 52.37], [2.91, 4.75, 51.56], [2.44, 10.29, 51.54], [5.53, 10.92, 51.92], [5.63, 2.31, 51.77], [3.0, 8.58, 51.29], [5.65, 6.45, 51.51], [2.63, 6.77, 51.34], [2.48, 12.39, 51.4], [4.17, 0.33, 50.68], [1.59, 4.11, 50.46], [4.7, 8.8, 50.25], [1.43, 12.44, 49.59], [5.35, 0.43, 49.08], [5.35, 6.05, 48.91], [2.73, 6.36, 48.69], [2.89, 10.56, 48.81], [0.35, 4.24, 48.86], [2.68, 2.08, 48.82], [5.32, 2.47, 48.75], [5.39, 8.09, 48.62], [1.44, 8.51, 47.89], [4.52, 12.24, 47.51], [1.69, 4.44, 47.32], [4.27, 8.14, 46.95], [2.55, 8.6, 46.27], [2.48, 1.68, 46.14], [5.53, 2.01, 46.07], [0.02, 6.15, 46.03], [3.19, 12.41, 46.03], [5.53, 10.29, 45.98], [2.48, 10.63, 45.92], [2.54, 3.7, 45.79], [4.27, 4.15, 45.1], [1.69, 7.86, 44.73], [4.52, 0.08, 44.51], [1.44, 3.79, 44.13], [5.37, 4.24, 43.45], [5.31, 9.83, 43.32], [2.7, 10.17, 43.25], [2.85, 1.79, 43.21], [0.37, 8.05, 43.21], [2.7, 5.93, 43.17], [5.31, 6.27, 43.1], [5.37, 11.86, 42.97], [1.44, 12.31, 42.29], [4.52, 3.5, 41.92], [1.69, 8.24, 41.69], [4.27, 11.94, 41.32], [2.55, 12.4, 40.64], [2.48, 5.47, 40.51], [5.53, 5.81, 40.44], [0.02, 9.95, 40.4], [3.19, 3.69, 40.4], [5.53, 1.57, 40.35], [2.48, 1.91, 40.29], [2.54, 7.5, 40.16], [4.27, 7.95, 39.48], [1.69, 11.66, 39.1], [4.51, 3.88, 38.76], [1.44, 7.5, 38.5], [5.38, 7.97, 37.86], [5.24, 1.13, 37.8], [2.65, 1.51, 37.57], [2.79, 5.46, 37.59], [0.29, 11.89, 37.64], [2.75, 9.69, 37.83], [5.35, 10.04, 37.62], [5.35, 3.03, 37.19], [1.38, 3.58, 36.35], [4.52, 7.13, 36.38], [1.34, 12.19, 35.93], [4.25, 3.08, 35.55], [2.6, 3.57, 34.73], [2.61, 9.38, 35.25], [0.06, 9.73, 35.09], [5.49, 1.23, 34.01], [3.15, 7.56, 35.02], [5.57, 5.33, 34.78], [2.51, 5.75, 34.51], [2.73, 11.59, 35.01], [4.2, 11.47, 34.01], [2.06, 2.47, 33.18]], "relaxed_positions_A": [[0.07, 0.34, 8.37], [1.78, 1.79, 7.85], [0.45, 3.41, 9.08], [4.09, 11.48, 9.3], [1.59, 5.56, 9.22], [2.81, 0.98, 9.91], [0.32, 7.19, 10.42], [1.47, 9.25, 10.32], [4.26, 2.87, 10.58], [5.63, 11.01, 11.17], [2.86, 4.76, 11.16], [1.41, 0.38, 11.84], [4.17, 6.7, 11.89], [0.02, 2.28, 12.47], [2.75, 8.64, 12.39], [4.24, 10.44, 13.09], [1.43, 4.18, 13.08], [2.83, 12.32, 13.72], [0.0, 6.06, 13.72], [4.24, 1.69, 14.35], [1.41, 7.95, 14.35], [2.83, 3.57, 14.98], [0.0, 9.83, 14.98], [1.41, 11.72, 15.61], [4.24, 5.46, 15.61], [0.0, 1.08, 16.24], [2.83, 7.34, 16.24], [1.41, 2.97, 16.87], [4.24, 9.22, 16.87], [0.0, 4.85, 17.5], [2.83, 11.11, 17.5], [4.24, 0.48, 18.13], [1.42, 6.74, 18.13], [2.83, 2.36, 18.76], [0.0, 8.62, 18.76], [4.24, 4.25, 19.4], [1.41, 10.5, 19.4], [2.83, 6.13, 20.02], [0.0, 12.39, 20.02], [1.41, 1.75, 20.65], [4.24, 8.01, 20.65], [0.0, 3.64, 21.28], [2.83, 9.9, 21.28], [1.41, 5.52, 21.91], [4.24, 11.78, 21.91], [0.0, 7.41, 22.55], [2.83, 1.15, 22.55], [4.24, 3.03, 23.18], [1.42, 9.29, 23.18], [2.83, 4.92, 23.81], [0.0, 11.17, 23.81], [4.24, 6.8, 24.44], [1.41, 0.54, 24.44], [2.83, 8.68, 25.07], [0.0, 2.43, 25.07], [1.41, 4.31, 25.7], [4.24, 10.57, 25.7], [0.0, 6.19, 26.33], [2.83, 12.45, 26.33], [1.41, 8.08, 26.96], [4.24, 1.82, 26.96], [0.05, 10.01, 27.55], [2.79, 3.66, 27.61], [4.23, 5.56, 28.18], [1.41, 11.9, 28.24], [2.88, 7.46, 28.81], [5.54, 1.21, 28.97], [4.24, 9.39, 29.37], [1.39, 3.06, 29.53], [2.86, 11.3, 30.1], [5.64, 4.96, 30.04], [1.47, 6.78, 30.68], [4.21, 0.6, 30.96], [0.13, 8.77, 31.13], [2.77, 2.52, 31.49], [1.28, 10.81, 31.9], [4.42, 4.19, 31.98], [2.9, 6.02, 32.48], [4.43, 7.88, 32.87], [3.18, 9.9, 33.06], [1.21, 0.36, 52.62], [4.48, 4.46, 52.36], [2.92, 4.74, 51.55], [2.45, 10.28, 51.54], [5.54, 10.91, 51.91], [5.64, 2.3, 51.77], [3.02, 8.57, 51.28], [5.66, 6.44, 51.51], [2.64, 6.77, 51.34], [2.49, 12.38, 51.4], [4.18, 0.32, 50.68], [1.6, 4.1, 50.46], [4.71, 8.79, 50.24], [1.45, 12.43, 49.58], [5.36, 0.43, 49.08], [5.36, 6.04, 48.9], [2.74, 6.36, 48.69], [2.9, 10.55, 48.8], [0.36, 4.23, 48.85], [2.69, 2.07, 48.81], [5.33, 2.46, 48.74], [5.4, 8.08, 48.61], [1.45, 8.5, 47.89], [4.53, 12.23, 47.51], [1.7, 4.43, 47.31], [4.28, 8.14, 46.94], [2.56, 8.59, 46.26], [2.49, 1.67, 46.13], [5.54, 2.0, 46.06], [0.04, 6.14, 46.02], [3.21, 12.4, 46.02], [5.54, 10.28, 45.97], [2.49, 10.62, 45.91], [2.56, 3.69, 45.78], [4.28, 4.14, 45.1], [1.7, 7.85, 44.72], [4.53, 0.07, 44.5], [1.45, 3.78, 44.13], [5.39, 4.23, 43.44], [5.32, 9.82, 43.32], [2.72, 10.16, 43.25], [2.86, 1.78, 43.21], [0.38, 8.04, 43.21], [2.71, 5.92, 43.16], [5.32, 6.26, 43.1], [5.38, 11.85, 42.97], [1.45, 12.3, 42.28], [4.53, 3.49, 41.91], [1.7, 8.23, 41.69], [4.28, 11.93, 41.31], [2.56, 12.39, 40.63], [2.49, 5.46, 40.5], [5.54, 5.8, 40.43], [0.04, 9.94, 40.39], [3.21, 3.68, 40.39], [5.54, 1.56, 40.35], [2.49, 1.9, 40.28], [2.56, 7.49, 40.15], [4.28, 7.94, 39.47], [1.7, 11.65, 39.09], [4.53, 3.87, 38.78], [1.46, 7.49, 38.5], [5.4, 7.97, 37.84], [5.23, 1.12, 37.81], [2.65, 1.52, 37.54], [2.82, 5.46, 37.56], [0.31, 11.89, 37.62], [2.76, 9.68, 37.81], [5.37, 10.04, 37.63], [5.36, 3.03, 37.19], [1.39, 3.58, 36.37], [4.51, 7.15, 36.38], [1.35, 12.24, 35.93], [4.23, 3.1, 35.57], [2.6, 3.59, 34.71], [2.6, 9.4, 35.27], [0.05, 9.73, 35.06], [5.49, 1.25, 34.01], [3.15, 7.57, 35.0], [5.58, 5.34, 34.77], [2.52, 5.75, 34.54], [2.72, 11.58, 34.99], [4.2, 11.47, 34.01], [2.06, 2.47, 33.18]], "largest_force_eV_per_A": 0.069}, "notes_on_the_results": {"warnings": ["ZnGeAs₂'s bare levels, and so the dipole, are those of its partly filled plane, and may be far from a real surface's. So may the line-up, where the crystals hardly bond.", "BaZnO₂'s bare levels, and so the dipole, are those of its partly filled plane, and may be far from a real surface's. So may the line-up, where the crystals hardly bond."]}, "run_times": ["structure search with the learned potential PET-MAD and D3 (164 atoms): 301 s on 16 vCPUs (Intel Xeon).", "r²SCAN+rVV10 potentials and edges of a bulk crystal in our DFT code, 2 runs (8 to 12 atoms): 7 to 10 s each on 16 vCPUs (Intel Xeon).", "HSE06 band edges of a bulk crystal in our DFT code, 2 runs (8 to 12 atoms): 13 to 28 s each on 16 vCPUs (AMD EPYC, Intel Xeon).", "r²SCAN+rVV10 relaxation of a slab in our DFT code, 3 runs (80 to 164 atoms): 78 to 835 s each on 16 vCPUs (AMD EPYC, Intel Xeon).", "r²SCAN+rVV10 single point of a slab in our DFT code, 3 runs (80 to 164 atoms): 50 to 339 s each on 16 vCPUs (AMD EPYC, Intel Xeon)."]}